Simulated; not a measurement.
{"formula": "ScB12H12", "space_group": "C2/c", "property": "effective masses", "method": {"name": "r²SCAN without spin–orbit coupling or phonons, as the bare bands' conductivity masses, averaged over each edge's carriers at 300 K", "program": "The DFT code and BoltzTraP2 26.3.1"}, "notes": ["The layers lie in the ab plane.", "A carrier's mass is the harmonic mean over directions.", "The distance to the next band is the least at one k-point, among the states within 0.1 eV of the edge.", "The moments are held in their order, which a real crystal may have lost at 300 K. Another order, even of nearly the same energy, can halve or double a heavy mass.", "Values are capped at 50 mₑ. A heavier mass is only rough, and the interpolation's noise can make it far too light.", "Coordinates of k are in the reciprocal axes of the conventional cell.", "The remaining notes are on the crystal's structure and ground state.", "r²SCAN can choose the wrong magnetic order, or give one to a crystal that really has none."], "caution": "Some of these results are doubtful; see the notes after them.", "values": {"electron_mass_mₑ": 3.0, "electron_masses_by_direction_mₑ": {"along b": 1.4, "along a": 3.8, "normal to the ab plane": "over 50"}, "electron_mass_within_layers_mₑ": 2.0, "electron_density_of_states_mass_mₑ": 7.6, "effective_density_of_conduction_states_at_300_K_per_cm3": 5.2e+20, "conduction_bottom_at": "near k = (0.57, 0, −0.01)", "distance_to_the_next_conduction_band_of_its_spin_eV": 0.12, "hole_mass_mₑ": 13, "hole_masses_by_direction_mₑ": {"along a": 5.3, "normal to the ab plane": 48, "along b": "over 50"}, "hole_mass_within_layers_mₑ": 9.6, "hole_density_of_states_mass_mₑ": 11, "effective_density_of_valence_states_at_300_K_per_cm3": 9e+20, "valence_top_at": "near k = (0.57, 0, −0.01)", "distance_to_the_next_valence_band_of_its_spin_eV": "over 3"}, "structure": {"cell": {"a": 6.516, "b": 12.027, "c": 12.059, "beta": 92.03}, "sites": [["Sc", "4e", 0, 0.1793, 0.25], ["B", "8f", 0.042, 0.1545, 0.8908], ["B", "8f", 0.0882, 0.0358, 0.807], ["B", "8f", 0.0901, 0.2739, 0.8073], ["B", "8f", 0.1636, 0.2276, 0.6748], ["B", "8f", 0.1667, 0.0809, 0.6732], ["B", "8f", 0.2438, 0.1547, 0.7962], ["H", "8f", 0.0746, 0.1548, -0.0117], ["H", "8f", 0.0822, 0.3419, 0.1672], ["H", "8f", 0.154, 0.0481, 0.3506], ["H", "8f", 0.1629, 0.3571, 0.8467], ["H", "8f", 0.2149, 0.2224, 0.3812], ["H", "8f", 0.2146, 0.4688, 0.3801]], "relaxed_in": "r²SCAN", "starting_structure": "a guess, made by putting other elements into another crystal's structure, and relaxing or resizing it with learned potentials"}, "ground_state": {"method": "r²SCAN", "program": "dft", "energy_above_hull_meV_per_atom": 0, "magnetic_order": "antiferromagnetic"}, "notes_on_the_results": {"notes": ["Electrons, whose edge lies at a point near k = (0.57, 0, −0.01): 1.39 mₑ along b, 3.76 along a and 1600 normal to the ab plane, with a harmonic mean of 3.04. Within the layers the mass runs from 1.39 mₑ along b to 3.76 along a, with a harmonic mean of 2.03. Their density-of-states mass, with all bands and valleys, is 7.56 mₑ. At the edge's own wavevector, the next band of its spin lies 0.44 eV higher. Among the states within 0.1 eV of the edge, that vertical distance falls to about 0.12 eV.", "Holes, whose edge lies at a point near k = (0.57, 0, −0.01): 5.32 mₑ along a, 47.5 normal to the ab plane and 50 along b, with a harmonic mean of 13.1. Within the layers the mass runs from 5.32 mₑ along a to 50 along b, with a harmonic mean of 9.62, or 9.61 with the heavier counted as 50. Their density-of-states mass, with all bands and valleys, is 10.9 mₑ. At the edge's own wavevector, the next band of its spin lies 3.93 eV lower. Among the states within 0.1 eV of the edge, that vertical distance falls to about 3.73 eV.", "The gap of these bands, 1.04 eV, is well under HSE06's, 2.38, so their edges may be other states than the real ones, or have other shapes.", "The remaining notes are on the crystal's structure and ground state.", "Without a U, the gap in r²SCAN of a compound with moments on an open d shell can be several times too narrow."], "on_the_method": {"known_error": "We have no test on magnets or on bands as narrow as its electrons' and holes', whose masses depend strongly on the functional, and whose real carriers often hop as small polarons."}}, "run_times": {"this_property": ["r²SCAN single point with band energies, 6 runs (50 atoms, 108 k-points, spin-polarised): from 42 s (bands at 2 k-points) to 2.6 min (bands at 320 k-points) on 16 vCPUs (AMD EPYC), summing to 10 min.", "BoltzTraP2, band interpolation and Boltzmann transport (50 atoms, 10 bands, 539 irreducible k-points): 6 s on 4 vCPUs (AMD EPYC).", "Together these used 2.7 vCPU-hours."]}}